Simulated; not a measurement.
{"series": "Adsorption of the compounds MH4 on fluorinated rutile TiO₂(110), with 5.2 terminal F and 5.2 bridging F per nm²", "what_changes": "the central atom M", "about": "These values are gathered from the members' own records, and the series may have further members that aren't given here. A pair of members is compared in the methods that have both. The methods disagree on it if two put it in opposite orders, each by more than any stated margin, and it's otherwise too close to tell if one is within that margin. Signs are counted likewise. A percentage is null where the mean size is within the margin. Agreement between methods doesn't show that they're right.", "quantities": [{"quantity": "adsorption energy, in eV", "methods_and_checks": ["Plane-wave PAW DFT, with one adsorbate in a periodic slab's cell. A learned potential proposed the poses, r²SCAN+rVV10 relaxed the best, and the other functionals took its lowest structure, which they relaxed again on metals and left as it was elsewhere, so another form may be lower in them. Each value is for the lowest structure found in which the adsorbate stays whole, counted from the clean slab and the free adsorbate, and is negative for binding. A member that reacted in every start, or in effect in its lowest structure, is missing. Reactions weren't searched for and no barrier was calculated, so a member with no remark on a lower product may be only metastable too. Members can also differ in their cell, as each one's coverage shows, and unlike surfaces in their slab's thickness and in how fully they're ended."], "members": [{"member": "CH4", "note": "0.9 per nm²; no bond to the surface; counted from a metastable form of the clean slab; its class is unchecked against measurements", "r²SCAN+rVV10": -0.13, "rev-vdW-DF2": -0.11, "RPBE-D3": -0.15, "HSE06-D3": -0.17, "ωB97M-V": -0.14}, {"member": "SiH4", "note": "0.9 per nm²; no bond to the surface; counted from a metastable form of the clean slab; the search also met a lower product of a reaction, at -2.32 eV in r²SCAN+rVV10; that product may have a partly filled band, so its energy may depend more than usual on the coverage; its class is unchecked against measurements; its own record has a doubt", "r²SCAN+rVV10": -0.18, "rev-vdW-DF2": -0.15, "RPBE-D3": -0.19, "HSE06-D3": -0.26, "ωB97M-V": -0.2}, {"member": "GeH4", "note": "0.9 per nm²; no bond to the surface; counted from a metastable form of the clean slab; the search also met a lower product of a reaction, at -1.01 eV in r²SCAN+rVV10; that product may have a partly filled band, so its energy may depend more than usual on the coverage; its class is unchecked against measurements; its own record has a doubt", "r²SCAN+rVV10": -0.18, "rev-vdW-DF2": -0.15, "RPBE-D3": -0.2, "HSE06-D3": -0.27, "ωB97M-V": -0.2}], "agreement": {"margin": 0.05, "all methods": {"on_each_member's_sign": {"agree": 3, "disagree": 0}, "on_each_pair's_order": {"agree": 0, "disagree": 0, "too_close_to_tell": 3}}, "rev-vdW-DF2 against r²SCAN+rVV10": {"on_each_member's_sign": {"agree": 3, "disagree": 0}, "on_each_pair's_order": {"agree": 0, "disagree": 0, "too_close_to_tell": 3}, "mean_difference": 0.0267, "mean_absolute_difference_as_percent_of_the_mean_size": 16.3, "mean_absolute_difference_in_changes_between_members_as_percent_of_their_mean_size": null}, "RPBE-D3 against r²SCAN+rVV10": {"on_each_member's_sign": {"agree": 3, "disagree": 0}, "on_each_pair's_order": {"agree": 0, "disagree": 0, "too_close_to_tell": 3}, "mean_difference": -0.0167, "mean_absolute_difference_as_percent_of_the_mean_size": 10.2, "mean_absolute_difference_in_changes_between_members_as_percent_of_their_mean_size": null}, "HSE06-D3 against r²SCAN+rVV10": {"on_each_member's_sign": {"agree": 3, "disagree": 0}, "on_each_pair's_order": {"agree": 0, "disagree": 0, "too_close_to_tell": 3}, "mean_difference": -0.07, "mean_absolute_difference_as_percent_of_the_mean_size": 42.9, "mean_absolute_difference_in_changes_between_members_as_percent_of_their_mean_size": null}, "ωB97M-V against r²SCAN+rVV10": {"on_each_member's_sign": {"agree": 3, "disagree": 0}, "on_each_pair's_order": {"agree": 0, "disagree": 0, "too_close_to_tell": 3}, "mean_difference": -0.0167, "mean_absolute_difference_as_percent_of_the_mean_size": 10.2, "mean_absolute_difference_in_changes_between_members_as_percent_of_their_mean_size": null}}}]}